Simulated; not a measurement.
{"material": "Pm-3m BaMoO₃(100) on I4/mmm Ba₂HfS₄(001)", "family": "metals on semiconductors and insulators", "design": {"substrate": "Ba2HfS4", "film": "BaMoO3", "fit": 1}, "method": "One abrupt interface between two stoichiometric slabs in vacuum, at 0 K, with the film strained to the substrate. Indices are on the axes of each space group's standard setting. Each crystal was relaxed beforehand in r²SCAN+rVV10 in VASP. The learned potential PET-MAD ranked its faces and endings, and with D3 chose the arrangement, and but for magnetic metals and some other magnets set the film's thinning and inner displacements and each slab's far face, which DFT holds as they are. r²SCAN+rVV10 in our DFT code (PAW, 480 eV, dipole correction) relaxed up to 6 Å on each side of the interface, and the same atoms of each slab alone, for up to three pairs of endings. The values are those of the pair with the highest work of separation less the cost of its two cuts, which is the potential's less what the bare slabs gain in DFT. Band edges are those of the unstrained bulk crystals in HSE06, plus any spin–orbit shift from r²SCAN in VASP, lined up by the atoms' potentials in each slab's middle, and followed to the interface along any field there.", "check_against_measurements": {"summary": "The barriers were compared with published measurements on 249 pairs, whatever face was measured and with a pair's two barriers related by its measured gap, and were 0.45 eV off for electrons and 0.53 for holes (root mean square), with the largest misses on wide gaps. Their differences between two substrates under one metal beat predicting none, though for electrons only narrowly without the gaps of over 5 eV, but those between two metals on one substrate didn't: they were 0.44 eV off against 0.38, though 70% of those measured at 0.2 eV or more had the right sign. The works were compared with those of 62 pairs, mostly from liquid drops on ceramics or glass and then raised by 28% (the median by which the solid metals' calculated surface energies exceed their liquids' measured surface tensions), and were 0.76 J/m² too high on average, most of all on nitrides, SiC and diamond, and their differences were worse than predicting none (1.04 against 0.54 J/m²). The dipole is unchecked. Where two metals' barriers were calculated to differ by 0.65 eV or more, the measured difference was typically a third of that, so a ranking of metals is the calculation's, and may not hold in real contacts. The 25 electron barriers that were calculated at 0.6 eV or less, with 1.5 eV or more for holes, were 0.5 eV too low on average. About a fifth of the library was added after this comparison: most of its magnets, ordered alloys and semimetals, every crystal of over 24 atoms, and those with Pr, Nd or a noble gas. Eleven electron barriers with those metals, seven of them Cr's, were then 0.77 eV off, or 0.43 without Cr on BN, which was 2.2 eV too low. Three more were stopped unfinished.", "properties": {"electron barrier": {"bar": "missed, with an error in a change of substrate of 0.63 eV, against a bar of 0.40 and 1.31 for predicting no change", "least_change_taken_as_resolved": "0.65 eV"}, "hole barrier": {"bar": "missed, with an error in a change of substrate of 0.80 eV, against a bar of 0.40 and 1.71 for predicting no change", "least_change_taken_as_resolved": "0.8 eV"}}, "failed": {"a barrier's change between two metals on one substrate": "an error of 0.44 eV, against a bar of 0.40 and 0.38 for predicting no change", "work of separation": "an error in a change of 1.04 J/m², against a bar of 0.45 and 0.54 for predicting no change"}}, "known_limit": "Against measurements of liquid metals on crystals with a gap, this method's works of separation did worse than predicting no change. They are those of ideal, clean faces, and can be many times the measured ones, above all on diamond, SiC and nitrides. Our DFT code often warns that a k-mesh, which is shifted off Γ, lacks the crystal's symmetry. For 107 bulk crystals with that warning, the HSE06 gaps were within 0.1 eV of VASP's. Its effect on the slabs is untested.", "warnings": ["Nothing tests how far the two crystals would react in time, or whether this interface could be grown. Other faces, endings or oxygen contents can give very different values."], "caution": "Some of these results are doubtful; see the notes after them.", "substrate": {"formula": "Ba2HfS4", "space_group": "I4/mmm", "lattice_lengths_A": [4.922, 4.922, 15.737], "face": "(001)", "cells_in_the_ending": 1, "outer_planes_before_relaxing": "S, Ba at 0.3 Å, HfS₂ at 2.6 Å", "on_the_relaxed_bare_face": "each element's outermost atom lies at a depth of 0.0 Å for S, 0.4 Å for Ba and 2.5 Å for Hf", "hse06_gap_eV": 1.62, "r2scan_rvv10_gap_without_spin_orbit_coupling_eV": 1.15, "spin_orbit_coupling_included": true, "bare_ionisation_energy_eV": 4.89, "bare_electron_affinity_eV": 3.27}, "film": {"formula": "BaMoO3", "space_group": "Pm-3m", "lattice_lengths_A": [4.03, 4.03, 4.03], "face": "(100)", "cells_in_the_ending": 1, "outer_planes_before_relaxing": "MoO₂, BaO at 2.0 Å", "on_the_relaxed_bare_face": "each element's outermost atom lies at a depth of 0.0 Å for O, 0.1 Å for Mo and 2.0 Å for Ba", "note": "The lattice lengths are the unstrained crystal's, and the bare levels the strained film's.", "bare_work_function_eV": 3.03}, "fit": "8 cells of BaMoO₃(100) on 5 of Ba₂HfS₄(001), with [01-1] along [2-10], in 121.1 Å² and 225 atoms; the film is strained by −3.4% and −3.4% in the plane and +3.1% along its normal", "values": {"electron_barrier_eV": -0.13, "hole_barrier_eV": 1.75, "work_of_separation_J_per_m2": 0.89, "shortest_distance_across_A": 2.41, "interface_dipole_eV": -0.12}, "standard_errors": {"electron_barrier_eV": 0.2, "hole_barrier_eV": 0.2, "interface_dipole_eV": 0.2}, "definitions": {"electron_barrier_eV": "The substrate's conduction edge less the Fermi level.", "hole_barrier_eV": "The Fermi level less the substrate's valence edge.", "work_of_separation_J_per_m2": "The energy to part the interface into two relaxed slabs, with the film still strained.", "shortest_distance_across_A": "The shortest distance between an atom of the substrate and one of the film.", "interface_dipole_eV": "How far joining raises the film's levels against the substrate's, from where a common vacuum level puts them.", "standard_errors": "Rough allowances for tied endings, a field in a slab, charge in r²SCAN's bands or a semimetal's gap on the k-mesh. They aren't statistical, and leave out the method's own error."}, "search": ["the learned potential PET-MAD, with D3's dispersion, relaxed 32 placings of 2 pairs of endings, and has a work of separation of 0.93 J/m² for this one", "Ba₂HfS₄ ends, before relaxing and in one cell of its face, in S, Ba at 0.3 Å, HfS₂ at 2.6 Å", "BaMoO₃ ends, before relaxing and in one cell of its face, in MoO₂, BaO at 2.0 Å"], "other_endings": ["in the same DFT with BaMoO₃ ending in BaO, MoO₂ at 2.0 Å, which ranks 0.22 J/m² behind: electron barrier −0.59 eV, hole barrier 2.21 eV, dipole −0.74 eV and work of separation 0.66 J/m², with a bare work function of 1.94 eV for BaMoO₃ and Ba–S nearest across (its joined cell's furthest atom, of Ba, moved 0.31 Å; less sure, for charge in r²SCAN's own bands and a negative barrier)"], "bonding": "shortest distance across 2.41 Å (Mo–S, the film's atom first); contacts within 1.17 times their covalent radii and 0.7 Å of both atoms' shortest: Mo–S 4.1 per nm² at 2.41–2.62 Å, O–Ba 6.6 per nm² at 2.83–3.18 Å, Mo–Ba 0.8 per nm² at 3.22 Å", "structure": {"cell_A": [[4.922, 9.844, 0.0], [-9.844, 4.922, 0.0], [0.0, 0.0, 48.0]], "symbols": "S Ba Hf S S Ba S S Ba Hf S S Ba S S Ba Hf S S Ba S S Ba Hf S S Ba S S Ba Hf S S Ba S S Ba Hf S S Ba S S Ba Hf S S Ba S S Ba Hf S S Ba S S Ba Hf S S Ba S S Ba Hf S S Ba S S Ba Hf S S Ba S S Ba Hf S S Ba S S Ba Hf S S Ba S S Ba Hf S S Ba S S Ba Hf S S Ba S Ba O Mo O O Ba O Mo O O Ba O Mo O O Ba O Mo O O Ba O Mo O O Ba O Mo O O Ba O Mo O O Ba O Mo O O Ba O Mo O O Ba O Mo O O Ba O Mo O O Ba O Mo O O Ba O Mo O O Ba O Mo O O Ba O Mo O O Ba O Mo O O Ba O Mo O O Ba O Mo O O Ba O Mo O O Ba O Mo O O Ba O Mo O O Ba O Mo O O Ba O Mo O O Ba O Mo O O", "substrate_atoms": 105, "positions_from_the_learned_potential_A": [[-0.0, 9.84, 7.17], [-2.46, 7.38, 7.59], [0.0, 9.84, 9.69], [-2.46, 9.84, 9.73], [0.0, 7.38, 9.73], [-2.46, 7.38, 11.97], [-0.0, 9.84, 12.28], [-2.46, 7.38, 15.04], [-0.0, 9.84, 15.36], [-2.46, 7.38, 17.6], [-0.0, 7.38, 17.6], [-2.46, 9.84, 17.6], [-4.92, 4.92, 19.83], [-2.46, 7.38, 20.15], [-0.0, 9.84, 22.91], [-2.46, 7.38, 23.23], [-4.87, 4.96, 25.44], [-2.4, 4.92, 25.46], [-4.89, 7.4, 25.34], [-2.47, 7.72, 27.73], [-4.5, 5.3, 28.02], [-4.93, 4.92, 7.17], [-2.46, 12.3, 7.59], [-4.92, 4.92, 9.69], [-7.38, 4.92, 9.73], [-4.92, 2.46, 9.73], [-2.46, 12.31, 11.97], [-4.92, 4.92, 12.28], [-2.46, 12.31, 15.04], [-4.92, 4.92, 15.36], [-2.46, 12.31, 17.6], [-0.0, 12.31, 17.6], [-7.38, 4.92, 17.6], [-4.92, 9.84, 19.83], [-2.46, 12.31, 20.15], [-4.92, 4.92, 22.91], [-2.46, 12.31, 23.23], [-4.92, 9.84, 25.32], [-2.48, 9.88, 25.34], [-4.95, 12.29, 25.34], [-2.81, 12.29, 27.73], [-4.93, 9.84, 27.88], [-4.93, 9.84, 7.17], [-7.38, 7.38, 7.59], [-4.92, 9.84, 9.69], [-7.38, 9.84, 9.73], [-4.92, 7.38, 9.73], [-7.38, 7.38, 11.97], [-4.92, 9.84, 12.28], [-7.38, 7.38, 15.04], [-4.92, 9.84, 15.36], [-7.38, 7.38, 17.6], [-4.92, 7.38, 17.6], [2.46, 4.92, 17.6], [-9.84, 4.92, 19.83], [-7.38, 7.38, 20.15], [-4.92, 9.84, 22.91], [-7.38, 7.38, 23.23], [4.87, 9.8, 25.45], [-7.38, 4.91, 25.71], [0.0, 2.39, 25.47], [-7.06, 7.39, 27.7], [4.5, 9.45, 28.02], [4.92, 9.84, 7.17], [2.46, 7.38, 7.59], [-4.92, 14.76, 9.69], [2.46, 9.84, 9.73], [-4.92, 12.3, 9.73], [2.46, 7.38, 11.97], [4.92, 9.84, 12.28], [2.46, 7.38, 15.04], [4.92, 9.84, 15.36], [2.46, 7.38, 17.6], [-4.92, 12.31, 17.6], [2.46, 9.84, 17.6], [0.0, 4.92, 19.83], [2.46, 7.38, 20.15], [4.92, 9.84, 22.91], [2.46, 7.38, 23.23], [0.04, 4.87, 25.45], [-7.37, 9.81, 25.34], [-0.0, 7.38, 25.71], [2.46, 7.06, 27.71], [0.39, 4.51, 28.03], [-0.0, 4.92, 7.17], [-2.46, 2.46, 7.59], [0.0, 4.92, 9.69], [-2.46, 4.92, 9.73], [0.0, 2.46, 9.73], [-2.46, 2.46, 11.97], [-0.0, 4.92, 12.28], [-2.46, 2.46, 15.04], [-0.0, 4.92, 15.36], [-2.46, 2.46, 17.6], [-0.0, 2.46, 17.6], [-2.46, 4.92, 17.6], [0.0, 9.84, 19.83], [-2.46, 2.46, 20.15], [-0.0, 4.92, 22.91], [-2.46, 2.46, 23.23], [-0.04, 9.89, 25.44], [2.4, 9.85, 25.46], [-4.92, 2.52, 25.45], [-2.48, 2.48, 27.48], [-0.39, 10.27, 28.02], [-4.9, 3.67, 40.8], [-2.44, 2.44, 40.83], [-2.44, 2.44, 38.75], [-3.05, 4.29, 38.76], [0.64, 11.67, 38.76], [-4.9, 3.67, 36.66], [-2.44, 2.44, 36.65], [-2.44, 2.44, 34.65], [-3.06, 4.29, 34.61], [0.63, 11.66, 34.61], [-4.93, 3.66, 32.53], [-2.44, 2.44, 32.62], [-2.44, 2.44, 30.69], [-3.06, 4.26, 30.54], [0.67, 11.67, 30.55], [-2.44, 8.59, 40.8], [0.02, 7.36, 40.83], [0.02, 7.36, 38.75], [-0.59, 9.21, 38.76], [-1.82, 6.75, 38.76], [-2.44, 8.59, 36.66], [0.02, 7.36, 36.65], [0.02, 7.36, 34.63], [-0.6, 9.21, 34.6], [-1.83, 6.75, 34.6], [-2.51, 8.6, 32.43], [0.02, 7.36, 32.57], [0.02, 7.36, 30.62], [-0.58, 9.17, 30.63], [-1.81, 6.75, 30.33], [1.26, 9.82, 40.8], [3.72, 8.59, 40.83], [3.72, 8.59, 38.75], [3.1, 10.44, 38.76], [1.87, 7.98, 38.76], [1.25, 9.82, 36.66], [3.71, 8.59, 36.65], [3.72, 8.58, 34.59], [3.11, 10.43, 34.61], [1.87, 7.97, 34.6], [1.26, 9.8, 32.53], [3.67, 8.55, 32.5], [3.79, 8.69, 30.4], [3.1, 10.47, 30.56], [1.85, 7.98, 30.34], [0.03, 1.21, 40.8], [-7.36, 4.9, 40.83], [-7.36, 4.9, 38.75], [-7.97, 6.75, 38.76], [-4.28, 14.13, 38.76], [0.02, 1.21, 36.66], [-7.36, 4.9, 36.65], [-7.36, 4.9, 34.63], [-7.97, 6.75, 34.61], [-4.28, 14.12, 34.59], [0.04, 1.21, 32.54], [-7.36, 4.9, 32.57], [-7.36, 4.9, 30.62], [-7.97, 6.73, 30.33], [-4.25, 14.14, 30.63], [-1.2, 4.9, 40.8], [1.25, 3.67, 40.83], [1.26, 3.67, 38.75], [0.64, 5.52, 38.76], [-0.59, 3.06, 38.76], [-1.21, 4.9, 36.66], [1.25, 3.67, 36.65], [1.26, 3.67, 34.59], [0.65, 5.52, 34.59], [-0.59, 3.06, 34.61], [-1.22, 4.92, 32.54], [1.29, 3.63, 32.5], [1.16, 3.74, 30.41], [0.63, 5.56, 30.64], [-0.62, 3.06, 30.56], [2.49, 6.13, 40.8], [-4.9, 9.82, 40.83], [-4.9, 9.82, 38.75], [-5.51, 11.67, 38.76], [-6.74, 9.21, 38.76], [2.48, 6.13, 36.66], [-4.9, 9.82, 36.65], [-4.9, 9.82, 34.59], [-5.5, 11.67, 34.58], [-6.74, 9.22, 34.58], [2.55, 6.12, 32.44], [-4.9, 9.82, 32.47], [-4.9, 9.83, 30.29], [-5.49, 11.71, 30.32], [-6.79, 9.23, 30.32], [-3.67, 12.28, 40.8], [-1.21, 11.05, 40.83], [-1.21, 11.05, 38.75], [-1.82, 12.9, 38.76], [-3.05, 10.44, 38.76], [-3.67, 12.28, 36.66], [-1.21, 11.05, 36.65], [-1.22, 11.05, 34.59], [-1.83, 12.89, 34.6], [-3.06, 10.43, 34.58], [-3.68, 12.22, 32.43], [-1.25, 11.09, 32.5], [-1.12, 10.98, 30.39], [-1.82, 12.91, 30.33], [-3.02, 10.42, 30.31], [-6.13, 7.36, 40.8], [-3.67, 6.13, 40.83], [-3.67, 6.13, 38.75], [-4.28, 7.98, 38.76], [-5.51, 5.52, 38.76], [-6.13, 7.36, 36.66], [-3.67, 6.13, 36.65], [-3.67, 6.14, 34.59], [-4.29, 7.98, 34.58], [-5.51, 5.52, 34.59], [-6.12, 7.43, 32.43], [-3.63, 6.17, 32.5], [-3.74, 6.04, 30.4], [-4.31, 7.94, 30.31], [-5.55, 5.51, 30.64]], "relaxed_positions_A": [[-0.0, 9.84, 7.17], [-2.46, 7.38, 7.59], [0.0, 9.84, 9.69], [-2.46, 9.84, 9.73], [0.0, 7.38, 9.73], [-2.46, 7.38, 11.97], [0.0, 9.84, 12.28], [-2.46, 7.38, 15.04], [0.0, 9.84, 15.36], [-2.46, 7.38, 17.6], [0.0, 7.38, 17.6], [-2.46, 9.84, 17.6], [-4.92, 4.92, 19.83], [-2.46, 7.38, 20.15], [0.0, 9.84, 22.91], [-2.46, 7.38, 23.23], [-4.88, 4.96, 25.48], [-2.4, 4.92, 25.44], [-4.89, 7.4, 25.34], [-2.47, 7.74, 27.78], [-4.5, 5.27, 28.03], [-4.93, 4.92, 7.17], [-2.46, 12.3, 7.59], [-4.92, 4.92, 9.69], [-7.38, 4.92, 9.73], [-4.92, 2.46, 9.73], [-2.46, 12.31, 11.97], [-4.92, 4.92, 12.28], [-2.46, 12.31, 15.04], [-4.92, 4.92, 15.36], [-2.46, 12.31, 17.6], [0.0, 12.31, 17.6], [-7.38, 4.92, 17.6], [-4.92, 9.84, 19.83], [-2.46, 12.31, 20.15], [-4.92, 4.92, 22.91], [-2.46, 12.31, 23.23], [-4.92, 9.84, 25.34], [-2.48, 9.88, 25.34], [-4.95, 12.29, 25.34], [-2.81, 12.29, 27.78], [-4.92, 9.84, 27.88], [-4.93, 9.84, 7.17], [-7.38, 7.38, 7.59], [-4.92, 9.84, 9.69], [-7.38, 9.84, 9.73], [-4.92, 7.38, 9.73], [-7.38, 7.38, 11.97], [-4.92, 9.84, 12.28], [-7.38, 7.38, 15.04], [-4.92, 9.84, 15.36], [-7.38, 7.38, 17.6], [-4.92, 7.38, 17.6], [2.46, 4.92, 17.6], [-9.84, 4.92, 19.83], [-7.38, 7.38, 20.15], [-4.92, 9.84, 22.91], [-7.38, 7.38, 23.23], [4.88, 9.81, 25.48], [-7.38, 4.92, 25.7], [-0.0, 2.4, 25.45], [-7.04, 7.38, 27.76], [4.51, 9.49, 28.03], [4.92, 9.84, 7.17], [2.46, 7.38, 7.59], [-4.92, 14.76, 9.69], [2.46, 9.84, 9.73], [-4.92, 12.3, 9.73], [2.46, 7.38, 11.97], [4.92, 9.84, 12.28], [2.46, 7.38, 15.04], [4.92, 9.84, 15.36], [2.46, 7.38, 17.6], [-4.92, 12.31, 17.6], [2.46, 9.84, 17.6], [0.0, 4.92, 19.83], [2.46, 7.38, 20.15], [4.92, 9.84, 22.91], [2.46, 7.38, 23.23], [0.04, 4.88, 25.48], [-7.37, 9.81, 25.34], [-0.0, 7.38, 25.7], [2.47, 7.04, 27.76], [0.35, 4.51, 28.03], [-0.0, 4.92, 7.17], [-2.46, 2.46, 7.59], [0.0, 4.92, 9.69], [-2.46, 4.92, 9.73], [0.0, 2.46, 9.73], [-2.46, 2.46, 11.97], [0.0, 4.92, 12.28], [-2.46, 2.46, 15.04], [0.0, 4.92, 15.36], [-2.46, 2.46, 17.6], [0.0, 2.46, 17.6], [-2.46, 4.92, 17.6], [0.0, 9.84, 19.83], [-2.46, 2.46, 20.15], [0.0, 4.92, 22.91], [-2.46, 2.46, 23.23], [-0.04, 9.89, 25.48], [2.4, 9.85, 25.45], [-4.92, 2.52, 25.44], [-2.47, 2.47, 27.5], [-0.34, 10.26, 28.03], [-4.9, 3.68, 40.79], [-2.44, 2.44, 40.83], [-2.44, 2.44, 38.75], [-3.05, 4.29, 38.76], [0.64, 11.67, 38.76], [-4.9, 3.67, 36.66], [-2.44, 2.45, 36.65], [-2.44, 2.44, 34.66], [-3.06, 4.29, 34.62], [0.63, 11.66, 34.62], [-4.93, 3.67, 32.55], [-2.44, 2.45, 32.65], [-2.44, 2.44, 30.73], [-3.05, 4.26, 30.56], [0.66, 11.68, 30.56], [-2.44, 8.6, 40.79], [0.02, 7.37, 40.83], [0.02, 7.37, 38.75], [-0.59, 9.21, 38.76], [-1.82, 6.75, 38.76], [-2.44, 8.59, 36.66], [0.02, 7.37, 36.65], [0.02, 7.37, 34.64], [-0.6, 9.21, 34.6], [-1.83, 6.76, 34.62], [-2.51, 8.61, 32.46], [0.02, 7.37, 32.59], [0.02, 7.37, 30.63], [-0.6, 9.17, 30.63], [-1.81, 6.75, 30.35], [1.25, 9.83, 40.79], [3.71, 8.6, 40.83], [3.71, 8.6, 38.75], [3.1, 10.44, 38.76], [1.87, 7.98, 38.76], [1.25, 9.83, 36.66], [3.71, 8.6, 36.65], [3.71, 8.59, 34.59], [3.1, 10.44, 34.62], [1.88, 7.98, 34.62], [1.25, 9.8, 32.55], [3.67, 8.56, 32.55], [3.78, 8.69, 30.41], [3.09, 10.47, 30.57], [1.85, 7.98, 30.35], [0.02, 1.21, 40.79], [-7.36, 4.9, 40.83], [-7.36, 4.9, 38.75], [-7.97, 6.75, 38.76], [-4.28, 14.13, 38.76], [0.02, 1.21, 36.66], [-7.36, 4.91, 36.65], [-7.36, 4.9, 34.64], [-7.97, 6.76, 34.62], [-4.29, 14.12, 34.6], [0.05, 1.22, 32.55], [-7.36, 4.9, 32.59], [-7.36, 4.91, 30.63], [-7.98, 6.74, 30.35], [-4.24, 14.13, 30.63], [-1.21, 4.91, 40.79], [1.25, 3.67, 40.83], [1.25, 3.67, 38.75], [0.64, 5.52, 38.76], [-0.59, 3.06, 38.76], [-1.21, 4.9, 36.66], [1.25, 3.68, 36.65], [1.26, 3.68, 34.59], [0.64, 5.52, 34.6], [-0.59, 3.07, 34.62], [-1.22, 4.93, 32.55], [1.29, 3.63, 32.55], [1.16, 3.74, 30.41], [0.64, 5.57, 30.64], [-0.62, 3.06, 30.56], [2.49, 6.14, 40.79], [-4.9, 9.83, 40.83], [-4.9, 9.83, 38.75], [-5.51, 11.67, 38.76], [-6.75, 9.21, 38.76], [2.48, 6.13, 36.66], [-4.9, 9.83, 36.65], [-4.9, 9.83, 34.61], [-5.51, 11.67, 34.6], [-6.74, 9.22, 34.6], [2.55, 6.13, 32.46], [-4.9, 9.83, 32.51], [-4.9, 9.83, 30.29], [-5.5, 11.71, 30.31], [-6.78, 9.22, 30.32], [-3.67, 12.29, 40.79], [-1.21, 11.06, 40.83], [-1.21, 11.06, 38.75], [-1.82, 12.9, 38.76], [-3.05, 10.44, 38.76], [-3.67, 12.29, 36.66], [-1.21, 11.06, 36.65], [-1.22, 11.05, 34.59], [-1.83, 12.89, 34.62], [-3.06, 10.43, 34.6], [-3.68, 12.22, 32.46], [-1.25, 11.09, 32.55], [-1.12, 10.99, 30.4], [-1.82, 12.92, 30.35], [-3.02, 10.43, 30.31], [-6.13, 7.37, 40.79], [-3.67, 6.14, 40.83], [-3.67, 6.14, 38.75], [-4.28, 7.98, 38.76], [-5.51, 5.52, 38.76], [-6.13, 7.36, 36.66], [-3.67, 6.14, 36.65], [-3.67, 6.14, 34.59], [-4.29, 7.98, 34.6], [-5.51, 5.53, 34.6], [-6.12, 7.43, 32.46], [-3.63, 6.17, 32.55], [-3.74, 6.04, 30.41], [-4.3, 7.95, 30.31], [-5.56, 5.53, 30.64]], "largest_force_eV_per_A": 0.025}, "notes_on_the_results": {"warnings": ["The Fermi level has reached r²SCAN's own conduction band, whose carriers hold it back, so the barriers are less sure. The edges are read just behind the relaxed atoms.", "A negative barrier's size isn't reliable, since the edges were corrected after the charge had settled, and the k-mesh misses the band's extremum. It means that there is little or no barrier, and that the other is about the gap."]}, "run_times": ["structure search with the learned potential PET-MAD and D3 (225 atoms): 631 s on 16 vCPUs (AMD EPYC).", "r²SCAN+rVV10 potentials and edges of a bulk crystal in our DFT code (7 atoms): 10 s on 16 vCPUs (AMD EPYC).", "HSE06 band edges of a bulk crystal in our DFT code (7 atoms): 9 s on 16 vCPUs (AMD EPYC).", "r²SCAN+rVV10 relaxation of a slab in our DFT code, 3 runs (120 to 225 atoms): 694 to 4,073 s each on 16 vCPUs (AMD EPYC).", "r²SCAN+rVV10 single point of a slab in our DFT code (225 atoms): 3,672 s on 60 vCPUs (Intel Xeon).", "r²SCAN+rVV10 relaxation of a slab in our DFT code, 2 runs (105 to 225 atoms): 131 to 920 s each on 16 vCPUs (AMD EPYC, Intel Xeon).", "r²SCAN+rVV10 single point of a slab in our DFT code (105 atoms): 314 s on 16 vCPUs (AMD EPYC).", "r²SCAN+rVV10 single point of a slab in our DFT code, 2 runs (120 atoms): 395 to 811 s each on 16 vCPUs (AMD EPYC, Intel Xeon).", "r²SCAN+rVV10 single point of a slab in our DFT code (225 atoms): 446 s on 60 vCPUs (AMD EPYC)."]}